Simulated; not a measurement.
{"subject": "Diffusion of the O vacancy, at charge 0, along the (101) twin boundary of HfO2 (monoclinic)", "series": ["Vacancies, alone or with a guest, diffusing along the (101) twin boundary of HfO2 (monoclinic), in which the moving element or its charge changes", "Diffusion of the O vacancy, at charge 0, along grain boundaries of HfO2 (monoclinic), in which the boundary changes"], "method": "Plane-wave PAW r²SCAN, at a cutoff of 540 eV, with no spin–orbit coupling, zero-point energy, tunnelling or entropy. The periodic cell has 240 sites and one defect, 9.5 Å from its images. Its size is fixed, as are the atoms at its second boundary, 16.9 Å away. The perfect crystal's cell has 240 sites, and meshes that are about as dense. A learned potential proposed the defect's forms and the hops between them, some of several atoms at once, within about 4.5 Å of the boundary. An optimiser of ours then relaxed on r²SCAN's forces the forms that might be lowest, and the forms and saddles of the lowest routes, aiming at 0.03 eV/Å, on 2 k-points and with a Gaussian smearing of 0.01 eV. Those runs had no spin. For some lesser hop it found only a path that stays under the route's top, and no saddle. Hops in which atoms pass from site to site in a ring round the cell were left out. Each relaxed hop was traced from end to end, in steps that move no atom by more than about 0.7 Å, so a short one may have no points but its ends and its top. No frequencies were calculated. Each energy is a single point on 2 k-points, with a search for lower electronic states, extrapolated from a smearing of 0.01 eV. In the hybrids that search is the program's lighter one. The other methods are such single points on r²SCAN's deciding structures, on 2 k-points, scaled to their own volume of HfO2: HSE06 (510 eV, lengths × 1), DD-PBE0 (510 eV, lengths × 1.001) and PBEsol (510 eV, lengths × 0.9974). Lengths, charges and moments are r²SCAN's. DD-PBE0 is a dielectric-dependent hybrid, whose share of exact exchange, 0.22, is one over r²SCAN's electronic permittivity of the host. Levels are means over the k-points, counted from the perfect crystal's valence edge. One with little share near the defect is the host's. A route is a chain of hops that carries the defect on without end, at least partly along the named direction, and its migration barrier is its highest point over that defect's lowest form. Of the host's atoms only O was sent from site to site, so forms and routes with antisites weren't sought, though any that turned up count. They could raise or lower the barrier. The clean boundary has the crystal's composition, and a strongly bound defect may mean that a real one doesn't. Each migration barrier counts from the lowest state in its own cell, so where the boundary binds the mover it can have a higher one than the crystal and still carry more.", "known_errors": "In random cases with a gap, a second search, twice as hard and on another potential, changed the easiest direction's value by 0.14 eV on average (10% of the mean value), and by over 0.1 eV in 2 of 12, and the other direction's by 0.05 eV on average (3% of the mean value), and by over 0.1 eV in 1 of 10. In tests, mostly of metals' grain boundaries, a new search in a cell of about twice the area changed the easiest direction's value by 0.15 eV on average (8% of the mean value), and by over 0.1 eV in 7 of 12, and the other direction's by 0.13 eV on average (6% of the mean value), and by over 0.1 eV in 3 of 11. One ordered boundary or interface at 0 K isn't a real one, which is more disordered and has many routes.", "lab_check": "This sort missed its lab check, of migration barriers in oxides. The mean error of r²SCAN was 2.69 eV for 6 measured activation energies, none in HfO₂ (75% of their size, with all of ours too low). Differences between movers in one oxide were off by 2.33 eV, or 166% of their measured size. A measured one can include the cost of forming the defect, which a migration barrier doesn't.", "clean_boundary": {"method": "r²SCAN", "crystal": "monoclinic", "disorientation_deg": 180.0, "energy_J_m2": 0.624, "excess_volume_A": 0.1, "roomiest_hole_radius_A": 2.08, "roomiest_hole_radius_in_the_bulk_A": 2.03, "repeat_in_coincidence_cells": 1, "found_by": "A search of 1,187 trials on interatomic potentials, ranked by the learned PET-MAD, varied the grains' slide, the boundary's number of atoms and its repeat, at the crystal's composition. r²SCAN relaxed the lowest candidates, and this is the lowest of those that ended soundly, or the simplest that ties with it."}, "gap_of_the_perfect_crystal_eV": {"r²SCAN": 4.59, "HSE06": 5.68, "DD-PBE0": 6.15, "PBEsol": 4.0}, "doubts": ["Some of these results are doubtful; see the notes after them."], "in_the_perfect_crystal": [{"defect": "the O vacancy", "searched": {"PET-MAD": {"starts": 10, "forms": 2, "paths": 21}, "r²SCAN": {"forms": 2, "paths": 1, "further_tops_looked_at": 2}}, "forms": [{"form": "A", "emptiest_O_site_before_it_was_emptied": {"neighbours_A": {"Hf": [2.14, 2.16, 2.24, 2.25]}, "next_atom_beyond_those_A": 2.53, "Voronoi_volume_A3": 12.2}, "nearest_atom_to_that_site_now_A": 2.13, "levels": {"r²SCAN": {"highest_filled": {"eV": 2.48, "share_near_the_defect": 0.87}, "lowest_empty": {"eV": 4.56, "share_near_the_defect": 0.3}}, "HSE06": {"highest_filled": {"eV": 2.89, "share_near_the_defect": 0.88}, "lowest_empty": {"eV": 5.64, "share_near_the_defect": 0.34}}}, "over_the_lowest_form_eV": {"r²SCAN": 0.0}}, {"form": "B", "emptiest_O_site_before_it_was_emptied": {"neighbours_A": {"Hf": [2.04, 2.05, 2.14]}, "next_atom_beyond_those_A": 2.53, "Voronoi_volume_A3": 13.2}, "nearest_atom_to_that_site_now_A": 1.97, "levels": {"r²SCAN": {"highest_filled": {"eV": 3.01, "share_near_the_defect": 0.87}, "lowest_empty": {"eV": 4.75, "share_near_the_defect": 0.04}}}, "over_the_lowest_form_eV": {"r²SCAN": 0.08}}], "main_hops": [{"hop": 1, "between_forms": ["B", "B"], "atoms_that_move_A": [["O", 2.69]], "O_at_the_top": {"neighbours_A": {"Hf": [1.97, 2.22, 2.34]}, "next_atom_beyond_those_A": 2.64, "Voronoi_volume_A3": 14.1, "Bader_charge_e": -1.49, "moment_muB": 0.01}, "levels": {"r²SCAN": {"highest_filled": {"eV": 3.35, "share_near_the_defect": 0.87}, "lowest_empty": {"eV": 4.5, "share_near_the_defect": 0.75}}, "HSE06": {"highest_filled": {"eV": 3.92, "share_near_the_defect": 0.88}, "lowest_empty": {"eV": 5.53, "share_near_the_defect": 0.77}}}, "top_over_its_two_ends_eV": {"r²SCAN": [1.87, 1.87]}, "top_over_the_lowest_form_eV": {"r²SCAN": 1.95}}], "lowest_route_in_any_direction": {"hops_in_a_repeat": 2, "repeat_A": 5.29, "highest_hop": 1, "migration_barrier_eV": {"r²SCAN": 1.95, "HSE06": 2.09, "DD-PBE0": 2.08, "PBEsol": 1.78}}}], "structures": {"of": "the O vacancy, at the boundary, relaxed in r²SCAN", "cell_A": [[5.1817, 7.9432, 0.0], [-5.1817, 7.9432, 0.0], [0.0, 0.0, 33.8204]], "boundary_at_z_A": 16.91, "symbols": "Hf Hf Hf Hf Hf Hf Hf Hf Hf Hf Hf Hf O O O O O O O O O O O O O O O O O O O O O O O O Hf Hf Hf Hf Hf Hf Hf Hf Hf Hf Hf Hf Hf Hf Hf Hf Hf Hf Hf Hf Hf Hf Hf Hf Hf Hf Hf Hf Hf Hf Hf Hf Hf Hf Hf Hf Hf Hf Hf Hf Hf Hf Hf Hf Hf Hf Hf Hf Hf Hf Hf Hf Hf Hf Hf Hf Hf Hf Hf Hf Hf Hf Hf Hf Hf Hf Hf Hf O O O O O O O O O O O O O O O O O O O O O O O O O O O O O O O O O O O O O O O O O O O O O O O O O O O O O O O O O O O O O O O O O O O O O O O O O O O O O O O O O O O O O O O O O O O O O O O O O O O O O O O O O O O O O O O O O O O O O O O O O O O O O O O O O O O O O O O", "lowest_form_A": [[2.46, 0.02, 0.13], [4.99, 5.44, 1.63], [0.19, 2.0, 1.74], [0.19, 5.97, 32.08], [4.99, 1.47, 32.19], [2.46, 3.99, 33.69], [2.46, 7.96, 0.13], [4.99, 13.39, 1.63], [0.19, 9.94, 1.74], [0.19, 13.91, 32.08], [4.99, 9.41, 32.19], [2.46, 11.93, 33.69], [1.34, 6.0, 0.19], [4.13, 1.2, 0.31], [3.58, 6.89, 1.5], [1.24, 3.82, 1.57], [3.8, 3.7, 1.83], [1.56, 0.46, 1.91], [1.56, 4.44, 31.91], [3.8, 7.67, 31.99], [1.24, 7.79, 32.25], [3.58, 2.91, 32.32], [4.13, 5.17, 33.51], [1.34, 2.02, 33.63], [1.34, 13.94, 0.19], [4.13, 9.14, 0.31], [3.58, 14.83, 1.5], [1.24, 11.76, 1.57], [3.8, 11.64, 1.83], [1.56, 8.41, 1.91], [1.56, 12.38, 31.91], [3.8, 15.61, 31.99], [1.24, 15.74, 32.25], [3.58, 10.86, 32.32], [4.13, 13.11, 33.51], [1.34, 9.97, 33.63], [2.81, 7.47, 3.36], [2.38, 4.04, 3.46], [4.96, 1.6, 5.03], [0.22, 6.1, 5.14], [2.81, 3.66, 6.73], [2.37, 0.22, 6.83], [4.96, 5.73, 8.42], [0.22, 2.29, 8.51], [2.81, 7.79, 10.11], [2.38, 4.35, 10.21], [4.98, 1.87, 11.78], [0.22, 6.41, 11.9], [2.82, 3.92, 13.46], [2.39, 0.46, 13.55], [4.9, 6.04, 15.23], [0.19, 2.61, 15.23], [2.4, 8.43, 16.82], [2.82, 3.94, 17.01], [0.21, 6.44, 18.55], [4.99, 1.9, 18.68], [2.38, 4.4, 20.25], [2.81, 7.83, 20.35], [0.22, 2.34, 21.95], [4.96, 5.78, 22.04], [2.37, 0.3, 23.63], [2.81, 3.74, 23.73], [0.22, 6.2, 25.31], [4.96, 1.69, 25.41], [2.37, 4.16, 26.99], [2.81, 7.59, 27.1], [0.21, 2.1, 28.68], [4.96, 5.55, 28.79], [2.38, 0.06, 30.36], [2.81, 3.49, 30.46], [2.81, 15.42, 3.36], [2.38, 11.99, 3.45], [4.96, 9.54, 5.03], [0.22, 14.04, 5.14], [2.81, 11.6, 6.73], [2.37, 8.16, 6.83], [4.97, 13.66, 8.42], [0.22, 10.23, 8.51], [2.81, 15.71, 10.09], [2.36, 12.29, 10.2], [4.98, 9.84, 11.78], [0.19, 14.34, 11.92], [2.81, 11.9, 13.45], [2.4, 8.42, 13.64], [4.89, 14.04, 15.23], [0.28, 10.43, 15.23], [2.39, 16.36, 16.91], [2.81, 11.92, 17.01], [0.19, 14.37, 18.54], [4.98, 9.87, 18.68], [2.37, 12.33, 20.26], [2.81, 15.75, 20.37], [0.22, 10.28, 21.94], [4.97, 13.72, 22.04], [2.37, 8.24, 23.62], [2.81, 11.68, 23.73], [0.22, 14.14, 25.31], [4.96, 9.63, 25.41], [2.37, 12.1, 26.99], [2.81, 15.53, 27.1], [0.21, 10.05, 28.68], [4.96, 13.49, 28.79], [2.38, 8.0, 30.36], [2.81, 11.43, 30.46], [4.18, 1.02, 3.14], [1.27, 5.87, 3.16], [3.92, 5.66, 3.66], [0.97, 2.58, 3.68], [3.54, 3.04, 4.81], [1.32, 7.92, 4.84], [3.84, 7.72, 5.34], [1.68, 4.7, 5.36], [4.27, 5.06, 6.51], [1.26, 2.04, 6.53], [3.92, 1.84, 7.02], [0.9, 6.77, 7.05], [3.5, 7.12, 8.19], [1.33, 4.11, 8.2], [3.85, 3.9, 8.73], [1.67, 0.88, 8.74], [4.26, 1.25, 9.87], [1.26, 6.15, 9.9], [3.91, 5.98, 10.4], [0.94, 2.93, 10.4], [3.58, 3.36, 11.58], [1.34, 0.25, 11.61], [3.87, 0.08, 12.06], [1.62, 4.97, 12.14], [4.11, 5.54, 13.28], [1.52, 1.14, 15.23], [3.94, 2.05, 13.75], [0.94, 7.04, 13.84], [3.48, 7.54, 15.23], [1.4, 4.27, 15.23], [3.96, 4.12, 15.23], [0.94, 7.06, 16.62], [3.94, 2.06, 16.72], [4.11, 5.55, 17.19], [1.3, 2.4, 17.27], [1.63, 5.0, 18.32], [3.87, 0.1, 18.41], [1.34, 0.28, 18.85], [3.57, 3.38, 18.88], [0.93, 2.98, 20.05], [3.91, 6.01, 20.06], [1.26, 6.2, 20.55], [4.27, 1.27, 20.59], [1.69, 0.95, 21.71], [3.85, 3.96, 21.74], [1.34, 4.17, 22.24], [3.48, 7.15, 22.28], [0.88, 6.87, 23.4], [3.92, 1.91, 23.43], [1.26, 2.12, 23.92], [4.31, 5.1, 23.96], [1.71, 4.83, 25.08], [3.85, 7.8, 25.11], [1.33, 0.08, 25.61], [3.47, 3.06, 25.64], [0.88, 2.78, 26.76], [3.92, 5.77, 26.8], [1.26, 5.98, 27.29], [4.28, 1.03, 27.32], [1.69, 0.72, 28.46], [3.84, 3.72, 28.49], [1.32, 3.93, 28.98], [3.53, 6.98, 29.01], [0.96, 6.55, 30.14], [3.92, 1.68, 30.16], [1.27, 1.89, 30.66], [4.18, 4.98, 30.69], [4.18, 8.96, 3.14], [1.27, 13.82, 3.16], [3.92, 13.61, 3.66], [0.97, 10.52, 3.68], [3.54, 10.98, 4.81], [1.32, 15.86, 4.84], [3.84, 15.67, 5.34], [1.67, 12.64, 5.36], [4.27, 13.0, 6.51], [1.26, 9.98, 6.53], [3.92, 9.79, 7.02], [0.91, 14.72, 7.06], [3.5, 15.06, 8.18], [1.33, 12.05, 8.21], [3.85, 11.84, 8.72], [1.68, 8.82, 8.74], [4.27, 9.19, 9.87], [1.26, 14.09, 9.91], [3.92, 13.9, 10.4], [0.95, 10.85, 10.42], [3.54, 11.29, 11.58], [1.33, 8.21, 11.59], [3.88, 8.05, 12.1], [1.58, 12.85, 12.13], [4.13, 13.48, 13.25], [1.28, 10.22, 13.31], [6.48, 10.32, 13.18], [1.0, 14.87, 13.82], [3.48, 15.47, 15.23], [1.39, 12.16, 15.23], [3.92, 12.14, 15.23], [3.96, 10.06, 13.75], [0.99, 14.89, 16.64], [3.96, 10.08, 16.71], [4.13, 13.49, 17.21], [1.28, 10.24, 17.15], [1.58, 12.89, 18.33], [3.88, 8.07, 18.37], [1.34, 8.24, 18.87], [3.54, 11.31, 18.88], [0.94, 10.9, 20.04], [3.92, 13.94, 20.06], [1.26, 14.14, 20.54], [4.28, 9.22, 20.6], [1.69, 8.89, 21.72], [3.85, 11.9, 21.74], [1.33, 12.11, 22.24], [3.48, 15.09, 22.28], [0.88, 14.81, 23.4], [3.92, 9.85, 23.43], [1.26, 10.07, 23.92], [4.31, 13.04, 23.96], [1.71, 12.78, 25.08], [3.85, 15.75, 25.11], [1.33, 8.02, 25.61], [3.47, 11.01, 25.64], [0.88, 10.73, 26.76], [3.92, 13.71, 26.8], [1.26, 13.92, 27.29], [4.28, 8.98, 27.32], [1.69, 8.66, 28.46], [3.84, 11.66, 28.49], [1.32, 11.87, 28.98], [3.53, 14.92, 29.01], [0.96, 14.49, 30.14], [3.92, 9.62, 30.16], [1.27, 9.83, 30.66], [4.18, 12.92, 30.69]], "top_of_the_easiest_route_A": [[2.46, 0.02, 0.13], [4.99, 5.44, 1.63], [0.19, 2.0, 1.74], [0.19, 5.97, 32.08], [4.99, 1.47, 32.19], [2.46, 3.99, 33.69], [2.46, 7.96, 0.13], [4.99, 13.39, 1.63], [0.19, 9.94, 1.74], [0.19, 13.91, 32.08], [4.99, 9.41, 32.19], [2.46, 11.93, 33.69], [1.34, 6.0, 0.19], [4.13, 1.2, 0.31], [3.58, 6.89, 1.5], [1.24, 3.82, 1.57], [3.8, 3.7, 1.83], [1.56, 0.46, 1.91], [1.56, 4.44, 31.91], [3.8, 7.67, 31.99], [1.24, 7.79, 32.25], [3.58, 2.91, 32.32], [4.13, 5.17, 33.51], [1.34, 2.02, 33.63], [1.34, 13.94, 0.19], [4.13, 9.14, 0.31], [3.58, 14.83, 1.5], [1.24, 11.76, 1.57], [3.8, 11.64, 1.83], [1.56, 8.41, 1.91], [1.56, 12.38, 31.91], [3.8, 15.61, 31.99], [1.24, 15.74, 32.25], [3.58, 10.86, 32.32], [4.13, 13.11, 33.51], [1.34, 9.97, 33.63], [2.81, 7.47, 3.36], [2.38, 4.04, 3.46], [4.96, 1.58, 5.03], [0.22, 6.08, 5.14], [2.81, 3.63, 6.73], [2.37, 0.2, 6.83], [4.96, 5.68, 8.41], [0.22, 2.24, 8.51], [2.82, 7.72, 10.09], [2.38, 4.29, 10.2], [4.96, 1.83, 11.77], [0.22, 6.34, 11.88], [2.81, 3.89, 13.47], [2.38, 0.44, 13.58], [5.01, 5.91, 15.2], [0.2, 2.48, 15.29], [2.87, 7.92, 16.7], [2.71, 3.92, 17.05], [0.25, 6.52, 18.53], [5.0, 1.97, 18.65], [2.36, 4.45, 20.26], [2.76, 7.89, 20.39], [0.21, 2.38, 21.91], [4.97, 5.83, 22.0], [2.37, 0.34, 23.61], [2.81, 3.78, 23.72], [0.22, 6.24, 25.32], [4.96, 1.73, 25.41], [2.37, 4.18, 26.99], [2.81, 7.62, 27.1], [0.22, 2.12, 28.68], [4.96, 5.57, 28.79], [2.38, 0.07, 30.37], [2.81, 3.5, 30.46], [2.81, 15.41, 3.36], [2.38, 11.98, 3.46], [4.96, 9.52, 5.03], [0.22, 14.03, 5.14], [2.82, 11.57, 6.72], [2.37, 8.14, 6.83], [4.97, 13.62, 8.41], [0.22, 10.18, 8.51], [2.81, 15.66, 10.1], [2.37, 12.23, 10.18], [4.98, 9.77, 11.78], [0.22, 14.28, 11.9], [2.82, 11.83, 13.43], [2.36, 8.41, 13.53], [5.04, 13.89, 15.19], [0.2, 10.42, 15.27], [2.68, 15.82, 16.83], [2.61, 12.12, 16.91], [0.05, 14.49, 18.41], [4.9, 9.95, 18.62], [2.44, 12.36, 20.34], [2.79, 15.8, 20.32], [0.2, 10.35, 21.93], [4.97, 13.79, 22.05], [2.37, 8.3, 23.63], [2.81, 11.73, 23.76], [0.21, 14.18, 25.29], [4.96, 9.67, 25.4], [2.36, 12.13, 27.0], [2.8, 15.56, 27.09], [0.21, 10.06, 28.68], [4.96, 13.51, 28.79], [2.38, 8.01, 30.37], [2.81, 11.44, 30.46], [4.18, 1.01, 3.13], [1.27, 5.87, 3.16], [3.92, 5.65, 3.66], [0.96, 2.58, 3.68], [3.53, 3.01, 4.81], [1.32, 7.91, 4.84], [3.84, 7.7, 5.33], [1.68, 4.69, 5.36], [4.28, 5.02, 6.5], [1.26, 2.02, 6.53], [3.92, 1.81, 7.02], [0.89, 6.76, 7.06], [3.48, 7.06, 8.18], [1.33, 4.07, 8.21], [3.85, 3.85, 8.71], [1.71, 0.87, 8.74], [4.29, 1.16, 9.86], [1.27, 6.11, 9.9], [3.93, 5.9, 10.4], [0.9, 2.91, 10.43], [3.49, 3.22, 11.56], [1.34, 0.21, 11.61], [3.86, 0.01, 12.08], [1.68, 4.94, 12.12], [4.26, 5.31, 13.25], [1.27, 2.26, 13.28], [3.92, 2.03, 13.77], [0.93, 6.99, 13.78], [3.53, 7.33, 14.88], [1.37, 4.25, 15.08], [3.93, 4.09, 15.35], [1.1, 6.79, 16.6], [3.87, 1.87, 16.72], [3.83, 5.83, 17.1], [1.01, 2.82, 17.22], [1.64, 5.06, 18.41], [3.9, 0.14, 18.49], [1.34, 0.32, 18.68], [3.55, 3.44, 18.84], [0.9, 3.03, 20.02], [3.9, 6.06, 20.08], [1.26, 6.28, 20.57], [4.22, 1.39, 20.59], [1.62, 0.94, 21.67], [3.85, 4.02, 21.74], [1.33, 4.21, 22.23], [3.52, 7.26, 22.27], [0.9, 6.91, 23.4], [3.91, 1.96, 23.42], [1.26, 2.15, 23.9], [4.28, 5.18, 23.93], [1.69, 4.85, 25.08], [3.85, 7.85, 25.11], [1.33, 0.11, 25.6], [3.49, 3.12, 25.63], [0.9, 2.8, 26.76], [3.92, 5.8, 26.79], [1.26, 6.0, 27.29], [4.27, 1.07, 27.31], [1.68, 0.73, 28.46], [3.84, 3.74, 28.49], [1.32, 3.94, 28.98], [3.53, 7.0, 29.01], [0.96, 6.55, 30.14], [3.92, 1.69, 30.16], [1.27, 1.9, 30.66], [4.18, 4.99, 30.68], [4.18, 8.95, 3.13], [1.27, 13.81, 3.16], [3.92, 13.6, 3.66], [0.96, 10.52, 3.68], [3.53, 10.96, 4.81], [1.32, 15.85, 4.84], [3.84, 15.64, 5.33], [1.68, 12.63, 5.36], [4.28, 12.96, 6.5], [1.26, 9.96, 6.52], [3.93, 9.75, 7.02], [0.89, 14.7, 7.06], [3.48, 15.0, 8.18], [1.33, 12.01, 8.2], [3.85, 11.79, 8.71], [1.71, 8.81, 8.74], [4.31, 9.1, 9.86], [1.26, 14.06, 9.9], [3.92, 13.85, 10.39], [0.89, 10.86, 10.41], [3.5, 11.15, 11.53], [1.34, 8.16, 11.57], [3.86, 7.96, 12.07], [1.68, 12.88, 12.09], [4.26, 13.26, 13.23], [1.25, 10.21, 13.23], [3.92, 9.99, 13.75], [1.0, 14.86, 13.84], [3.56, 15.33, 15.03], [1.37, 12.17, 14.98], [3.93, 12.06, 15.34], [1.66, 9.06, 15.44], [1.58, 16.88, 15.47], [3.9, 9.81, 16.69], [3.95, 13.85, 17.14], [0.95, 10.97, 17.24], [1.43, 13.9, 17.04], [3.82, 8.11, 18.58], [1.3, 8.31, 18.79], [3.43, 11.5, 18.71], [0.95, 11.02, 20.02], [3.93, 13.96, 20.05], [1.31, 14.12, 20.4], [4.15, 9.43, 20.58], [1.64, 8.95, 21.73], [3.86, 11.97, 21.77], [1.34, 12.18, 22.25], [3.49, 15.16, 22.24], [0.91, 14.83, 23.37], [3.92, 9.91, 23.44], [1.25, 10.12, 23.94], [4.28, 13.12, 23.96], [1.69, 12.8, 25.09], [3.84, 15.79, 25.1], [1.33, 8.06, 25.61], [3.48, 11.06, 25.65], [0.89, 10.74, 26.77], [3.92, 13.74, 26.8], [1.26, 13.95, 27.3], [4.28, 9.01, 27.31], [1.68, 8.67, 28.46], [3.84, 11.68, 28.49], [1.32, 11.89, 28.99], [3.53, 14.94, 29.01], [0.96, 14.5, 30.14], [3.92, 9.63, 30.16], [1.27, 9.84, 30.66], [4.18, 12.93, 30.68]]}, "notes_on_the_results": {"doubts": ["For the O vacancy, at the boundary: the final single point at its highest point along [010] is magnetic, which lowers it by 0.13 eV in r²SCAN, and it wasn't relaxed in that state.", "For the O vacancy, at the boundary: the final single point at its highest point along [-101] is magnetic, which lowers it by 0.07 eV in r²SCAN, and it wasn't relaxed in that state.", "For the O vacancy, in the perfect crystal: the final single point at its highest point in any direction is magnetic, which lowers it by 0.13 eV in r²SCAN, 0.20 eV in HSE06 and 0.21 eV in DD-PBE0, and it wasn't relaxed in that state.", "The migration barrier along [010] may be too high, as a route that might be lower wasn't finished."]}, "run_times": ["search for forms and paths on the learned potential PET-MAD, 3 runs (239 atoms): 36 to 5,033 s each on 16 vCPUs (AMD EPYC, Intel Xeon, Intel Xeon 6975P-C).", "r²SCAN relaxations of forms, paths and saddles in the DFT code, 68 runs (239 atoms): 191 to 11,646 s each on 16 vCPUs (AMD EPYC, AMD EPYC 9755, Intel Xeon, Intel Xeon 6975P-C, Intel Xeon Platinum 8488C).", "search for forms and paths on the learned potential PET-MAD, 39 runs (239 atoms): 2 to 7,629 s each on 8 vCPUs (AMD EPYC, AMD EPYC 9755, Intel Xeon).", "r²SCAN relaxations of forms, paths and saddles in the DFT code (239 atoms): 12,252 s on 32 vCPUs (Intel Xeon 6975P-C).", "r²SCAN relaxations of forms, paths and saddles in the DFT code, 69 runs (239 atoms): 18 to 246 s each on one H100.", "force constants on the learned potential PET-MAD, from which DFT's optimiser starts, 13 runs (239 atoms): 64 to 140 s each on 8 vCPUs (AMD EPYC 9755).", "r²SCAN single point, with a search for lower electronic states, in the DFT code, 7 runs (239 atoms): 46 to 58 s each on one H200.", "r²SCAN single point, with a search for lower electronic states, in the DFT code, 21 runs (239 to 240 atoms): 27 to 119 s each on one H100.", "HSE06 stresses of the perfect crystal, for its lattice, in the DFT code (12 atoms): 42 s on 16 vCPUs (AMD EPYC).", "HSE06 single point, with a search for lower electronic states, in the DFT code, 2 runs (239 to 240 atoms): 76 to 86 s each on one H200.", "HSE06 single point, with a search for lower electronic states, in the DFT code, 5 runs (239 to 240 atoms): 80 to 441 s each on one H100.", "r²SCAN electronic permittivity of the perfect crystal (12 atoms): 29 s on 16 vCPUs (AMD EPYC).", "DD-PBE0 stresses of the perfect crystal, for its lattice, in the DFT code (12 atoms): 34 s on 16 vCPUs (AMD EPYC).", "DD-PBE0 single point, with a search for lower electronic states, in the DFT code, 3 runs (239 to 240 atoms): 86 to 99 s each on one H200.", "DD-PBE0 single point, with a search for lower electronic states, in the DFT code, 4 runs (239 atoms): 112 to 529 s each on one H100.", "PBEsol stresses of the perfect crystal, for its lattice, in the DFT code (12 atoms): 10 s on 16 vCPUs (AMD EPYC).", "PBEsol single point, with a search for lower electronic states, in the DFT code, 2 runs (239 to 240 atoms): 16 to 21 s each on one H200.", "PBEsol single point, with a search for lower electronic states, in the DFT code, 5 runs (239 to 240 atoms): 17 to 78 s each on one H100.", "r²SCAN band edges of the perfect crystal (12 atoms): 5 s on 16 vCPUs (AMD EPYC).", "HSE06 band edges of the perfect crystal (12 atoms): 14 s on 16 vCPUs (AMD EPYC).", "DD-PBE0 band edges of the perfect crystal (12 atoms): 16 s on 16 vCPUs (AMD EPYC).", "PBEsol band edges of the perfect crystal (12 atoms): 4 s on 16 vCPUs (AMD EPYC)."]}